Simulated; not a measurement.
{"subject": "Segregation of Re to the (11-21)[1-100] symmetric tilt boundary of Ru (hcp)", "series": ["Guests at the (11-21)[1-100] symmetric tilt boundary of Ru (hcp), in which the guest changes", "Re at the grain boundaries of Ru (hcp), in which the boundary changes", "Re at the (11-21)[1-100] symmetric tilt boundary of hcp metals, in which the host changes"], "method": "Plane-wave PAW r²SCAN, at a cutoff of 450 eV, with no spin–orbit coupling, zero-point energy or entropy. The periodic cell has 160 sites and one guest for every 0.84 nm² of the boundary, 9.4 Å from its images. Its size is fixed, and its second boundary, whose atoms are held, is 12.9 Å away. The learned potential PET-MAD proposed forms at the boundary from 21 starts. r²SCAN relaxed 6 of those forms, mostly the likeliest to be lowest. The perfect crystal, in a cell of 96 sites, was searched likewise. The starts had the guest both on sites and in holes, and an atom that it replaces goes to the perfect crystal. A guest beside a vacancy wasn't tried, and a large one may lie lower there. Relaxations ran to 0.015 eV/Å, looser than the program's default, on 5 k-points with a Gaussian smearing of 0.25 eV. Each energy is a single point on 29 k-points, at a smearing of 0.15 eV, with a search for lower electronic states, extrapolated to no smearing. In those the program solves a few k-points and interpolates to the rest, which isn't its default, and the search's trials take a coarser mesh. The other cells' meshes are about as dense. The other methods are such single points on r²SCAN's lowest structures, scaled to their own volume of Ru: PBEsol (360 eV, lengths × 0.9954) and RPBE (360 eV, lengths × 1.0116). Neighbours are an element's atoms up to 1.25 times as far as its nearest. A segregation energy is a form's energy less that of the guest's lowest form in the perfect crystal, so a negative one means that the boundary binds it. Whether the guest would dissolve or precipitate isn't tested.", "known_errors": "In our tests on 14 cases in metals, twice the area moved the lowest segregation energy by 0.04 eV on average (6% of the mean size, and at most 0.20 eV), and the change in the work of separation by 0.05 eV on average (5% of the mean size, and at most 0.39 eV). Harder searches on other potentials found a form over 0.05 eV lower, in the bulk or at the boundary, in none of 40 random cases, and on the faces in 1 of 40.", "lab_check": "This sort missed its lab check, of segregation energies in metals. Differences between guests' enthalpies in one metal were off by 0.43 eV, or 139% of their measured size. The median of three of our higher-energy boundaries stood for a polycrystal. Ours is the lowest site's energy at 0 K, while a measurement is made hot, and averages over many sites.", "clean_boundary": {"method": "r²SCAN", "crystal": "hcp", "disorientation_deg": 35.21, "energy_J_m2": 0.995, "excess_volume_A": 0.05, "work_of_separation_J_m2": 6.13, "roomiest_hole_radius_A": 1.89, "roomiest_hole_radius_in_the_bulk_A": 1.89, "repeat_in_coincidence_cells": 1, "found_by": "A search of 2,897 trials on interatomic potentials, ranked by the learned PET-MAD, varied the grains' slide, the boundary's number of atoms and its repeat, at the crystal's composition. r²SCAN relaxed the lowest candidates, and this is the lowest of those that ended soundly, or the simplest that ties with it."}, "in_the_perfect_crystal": [{"form": "in place of Ru", "r²SCAN": {"site_without_the_guest": {"neighbours": "12 Ru at a mean 2.67 Å", "Voronoi_volume_A3": 13.5}, "guest_to_neighbours_A": {"Ru": [2.64, 2.64, 2.64, 2.64, 2.64, 2.64, 2.71, 2.71, 2.71, 2.71, 2.71, 2.71]}, "guest_Voronoi_volume_A3": 13.5, "largest_move_of_the_host_A": 0.01, "guest_Bader_charge_e": 0.35}}], "at_the_boundary": [{"form": "in place of Ru, 1.9 Å from the plane", "such_places_per_nm2": 9.55, "r²SCAN": {"site_without_the_guest": {"neighbours": "12 Ru at a mean 2.68 Å", "Voronoi_volume_A3": 13.6}, "guest_to_neighbours_A": {"Ru": [2.57, 2.62, 2.64, 2.65, 2.66, 2.67, 2.68, 2.71, 2.71, 2.74, 2.74, 2.76]}, "guest_Voronoi_volume_A3": 13.6, "largest_move_of_the_host_A": 0.03, "guest_Bader_charge_e": 0.34, "segregation_energy_eV": -0.03}}, {"form": "in place of Ru, 3.2 Å from the plane", "such_places_per_nm2": 9.55, "r²SCAN": {"site_without_the_guest": {"neighbours": "12 Ru at a mean 2.67 Å", "Voronoi_volume_A3": 13.4}, "guest_to_neighbours_A": {"Ru": [2.61, 2.63, 2.64, 2.65, 2.65, 2.66, 2.67, 2.67, 2.71, 2.71, 2.72, 2.74]}, "guest_Voronoi_volume_A3": 13.5, "largest_move_of_the_host_A": 0.02, "guest_Bader_charge_e": 0.36, "segregation_energy_eV": -0.03}}, {"form": "in place of Ru, 1.3 Å from the plane (the roomiest site)", "such_places_per_nm2": 9.55, "r²SCAN": {"site_without_the_guest": {"neighbours": "12 Ru at a mean 2.70 Å", "Voronoi_volume_A3": 13.7}, "guest_to_neighbours_A": {"Ru": [2.56, 2.57, 2.58, 2.64, 2.67, 2.68, 2.69, 2.7, 2.7, 2.71, 2.89, 3.1]}, "guest_Voronoi_volume_A3": 13.8, "largest_move_of_the_host_A": 0.04, "guest_Bader_charge_e": 0.36, "segregation_energy_eV": -0.03}}, {"form": "in place of Ru, on the plane", "such_places_per_nm2": 4.77, "r²SCAN": {"site_without_the_guest": {"neighbours": "12 Ru at a mean 2.70 Å", "Voronoi_volume_A3": 13.7}, "guest_to_neighbours_A": {"Ru": [2.56, 2.57, 2.61, 2.61, 2.66, 2.66, 2.72, 2.72, 2.76, 2.77, 2.87, 2.88]}, "guest_Voronoi_volume_A3": 13.7, "largest_move_of_the_host_A": 0.02, "guest_Bader_charge_e": 0.31, "segregation_energy_eV": -0.02}}, {"form": "in place of Ru, 2.6 Å from the plane (the tightest site)", "such_places_per_nm2": 9.55, "r²SCAN": {"site_without_the_guest": {"neighbours": "12 Ru at a mean 2.67 Å", "Voronoi_volume_A3": 13.4}, "guest_to_neighbours_A": {"Ru": [2.62, 2.62, 2.64, 2.64, 2.65, 2.65, 2.68, 2.69, 2.71, 2.71, 2.72, 2.73]}, "guest_Voronoi_volume_A3": 13.5, "largest_move_of_the_host_A": 0.02, "guest_Bader_charge_e": 0.36, "segregation_energy_eV": -0.02}}, {"form": "in place of Ru, 0.7 Å from the plane", "such_places_per_nm2": 9.55, "r²SCAN": {"site_without_the_guest": {"neighbours": "12 Ru at a mean 2.71 Å", "Voronoi_volume_A3": 13.7}, "guest_to_neighbours_A": {"Ru": [2.53, 2.57, 2.61, 2.64, 2.64, 2.67, 2.68, 2.68, 2.7, 2.75, 2.96, 3.08]}, "guest_Voronoi_volume_A3": 13.8, "largest_move_of_the_host_A": 0.02, "guest_Bader_charge_e": 0.35, "segregation_energy_eV": -0.01}}], "lowest_form": {"segregation_energy_eV": {"r²SCAN": -0.03, "PBEsol": -0.04, "RPBE": -0.03}, "agreement": "In r²SCAN, PBEsol and RPBE the value is within 0.05 eV of zero."}, "structure": {"about": "The lowest form at the boundary, relaxed in r²SCAN, in Å, from the guest outwards. The boundary is normal to z.", "cell": [[9.367, 0.0, 0.0], [-4.684, 8.943, 0.0], [0.0, 0.0, 25.881]], "atoms": "Re 0.00 0.00 0.00; Ru 1.49 -2.00 0.62; Ru 1.50 2.05 -0.66; Ru -0.85 -2.41 -0.67; Ru -2.31 0.43 1.23; Ru -0.82 1.63 -1.94; Ru -0.85 2.46 0.63; Ru 2.31 -0.39 -1.30; Ru 0.28 0.46 2.66; Ru -0.03 -0.81 -2.59; Ru 2.39 0.45 1.25; Ru -2.38 -0.39 -1.30; Ru -0.99 -1.71 1.93; Ru 1.34 2.78 1.94; Ru 1.53 -2.84 -1.94; Ru 1.52 1.22 -3.24; Ru -3.19 -2.01 0.62; Ru -3.19 2.06 -0.66; Ru 1.17 -2.00 3.29; Ru 0.03 -4.04 1.22; Ru -0.03 4.07 -1.29; Ru -1.17 2.48 3.30; Ru -2.01 0.01 3.89; Ru 3.68 -1.70 1.94; Ru 3.84 -2.42 -0.66; Ru -0.82 -3.25 -3.24; Ru -0.82 0.82 -4.52; Ru -3.16 -2.84 -1.94; Ru 2.31 -1.22 -3.88; Ru -4.68 0.01 0.00; Ru -3.16 1.22 -3.24; Ru -2.38 -1.22 -3.88; Ru 2.66 0.02 3.89; Ru -3.34 2.77 1.94; Ru -2.34 -4.46 0.01; Ru 2.34 -4.46 0.00; Ru 2.30 3.66 -2.59; Ru -0.03 3.25 -3.89; Ru -2.38 3.67 -2.59; Ru 1.18 2.07 4.56; Ru -4.40 0.44 2.67; Ru -3.51 -2.00 3.29; Ru 0.36 -0.38 5.20; Ru -2.05 -4.03 2.67; Ru -1.16 -2.41 4.56; Ru 4.65 -0.81 -2.60; Ru -0.04 -1.62 -5.17; Ru 2.64 -4.02 2.67; Ru 0.33 -4.46 3.89; Ru 3.87 -3.25 -3.24; Ru 3.86 0.81 -4.52; Ru 1.52 -3.65 -4.52; Ru 1.52 0.41 -5.80; Ru -5.50 1.63 -1.94; Ru -5.53 2.47 0.61; Ru -3.51 2.06 4.55; Ru -1.20 1.64 5.84; Ru 3.52 -2.41 4.56; Ru 4.72 -4.03 1.23; Ru 2.31 2.85 -5.16; Ru -2.38 2.85 -5.16; Ru -4.71 4.08 -1.30; Ru 1.14 -2.83 5.84; Ru -3.16 0.41 -5.80; Ru -4.32 -0.38 5.20; Ru -1.98 -0.80 6.49; Ru -0.04 2.44 -6.45; Ru -1.98 4.10 5.20; Ru -4.72 3.25 -3.89; Ru 3.49 1.64 5.83; Ru 2.71 -0.80 6.49; Ru -0.82 -4.06 -5.80; Ru 4.65 -1.62 -5.16; Ru 2.30 -2.03 -6.45; Ru -0.82 0.00 -7.11; Ru -5.86 2.47 3.29; Ru -2.38 -2.03 -6.45; Ru 1.15 1.23 7.14; Ru 0.37 3.67 6.49; Ru 5.01 -4.46 3.90; Ru 0.36 -1.21 7.78; Ru -1.19 -3.24 7.14; Ru -3.53 1.23 7.14; Ru 3.86 -4.06 -5.80; Ru 3.87 0.00 -7.11; Ru -0.03 -2.45 -7.74; Ru 2.31 2.02 -7.74; Ru -2.38 2.02 -7.74; Ru -4.72 2.44 -6.45; Ru 6.20 -3.66 -4.52; Ru 1.49 -0.43 -8.39; Ru 1.52 4.47 -7.11; Ru -1.19 0.82 8.42; Ru 3.49 -3.24 7.14; Ru -4.32 3.67 6.49; Ru -1.98 3.26 7.78; Ru 5.83 -2.83 5.84; Ru 2.71 3.26 7.78; Ru -3.16 4.47 -7.11; Ru -3.19 -0.43 -8.39; Ru 3.49 0.82 8.42; Ru 0.00 1.63 -9.05; Ru 1.15 -3.65 8.42; Ru -0.85 4.04 -8.39; Ru 5.05 -1.21 7.78; Ru 4.65 -2.45 -7.74; Ru -6.66 4.09 5.20; Ru -1.98 -1.62 9.06; Ru 0.36 2.85 9.06; Ru 2.71 -1.62 9.06; Ru -0.85 -0.83 -9.65; Ru -2.34 -2.85 -9.05; Ru 2.35 -2.85 -9.05; Ru 1.15 0.41 9.70; Ru -4.68 1.63 -9.05; Ru -3.53 0.41 9.70; Ru 3.84 -0.83 -9.65; Ru 1.50 3.64 -9.65; Ru -4.32 2.85 9.06; Ru 0.37 -2.03 10.35; Ru -1.19 -4.06 9.70; Ru -2.31 1.20 -10.27; Ru 2.37 1.20 -10.27; Ru 0.03 -3.28 -10.27; Ru -3.19 3.64 -9.65; Ru -1.97 2.44 10.35; Ru -5.53 4.05 -8.38; Ru 5.84 -3.65 8.42; Ru 2.71 2.44 10.35; Ru -1.19 0.00 11.00; Ru 3.49 -4.06 9.70; Ru 1.34 -1.14 -10.99; Ru -1.00 3.34 -10.99; Ru 3.49 0.00 11.00; Ru -3.35 -1.14 -10.99; Ru 5.05 -2.03 10.35; Ru 4.71 -3.28 -10.27; Ru 0.30 1.20 -11.72; Ru 0.36 2.02 11.64; Ru 1.15 -4.47 11.00; Ru -1.98 -2.45 11.64; Ru 2.71 -2.45 11.64; Ru -2.04 -3.28 -11.72; Ru 1.18 -0.43 12.28; Ru -1.16 -0.83 -12.33; Ru 2.65 -3.28 -11.72; Ru -4.38 1.20 -11.72; Ru -4.32 2.02 11.64; Ru -3.50 -0.43 12.28; Ru -5.69 3.34 -10.99; Ru 3.52 -0.83 -12.33; Ru 1.18 3.64 -12.33; Ru -1.16 4.05 12.28; Ru -2.01 1.63 -12.94; Ru 5.83 -4.47 11.00; Ru 0.33 -2.85 -12.94; Ru 2.67 1.63 -12.94; Ru -3.50 3.64 -12.33; Ru 5.01 -2.85 -12.94; Ru -5.85 4.05 12.28"}, "run_times": ["relaxations with the learned potential PET-MAD, which propose the guest's sites, 2 runs (96 to 160 atoms): 116 to 164 s each on 16 vCPUs (Intel Xeon).", "r²SCAN relaxation, 4 runs (96 to 97 atoms): 79 to 969 s each on 8 vCPUs (AMD EPYC, Intel Xeon).", "r²SCAN single point, with a search for lower electronic states, in the DFT code, 2 runs (96 atoms): 659 to 2,669 s each on 8 vCPUs (AMD EPYC, Intel Xeon).", "PBEsol stresses of the perfect crystal, for its lattice, in the DFT code (2 atoms): 13 s on 16 vCPUs (AMD EPYC).", "PBEsol single point, with a search for lower electronic states, in the DFT code, 2 runs (96 atoms): 295 to 605 s each on 8 vCPUs (AMD EPYC, Intel Xeon).", "RPBE stresses of the perfect crystal, for its lattice, in the DFT code (2 atoms): 13 s on 16 vCPUs (AMD EPYC).", "RPBE single point, with a search for lower electronic states, in the DFT code, 2 runs (96 atoms): 255 to 512 s each on 8 vCPUs (AMD EPYC, AMD EPYC 9755).", "r²SCAN relaxation (160 atoms): 11 s on one H200.", "r²SCAN relaxation, 7 runs (160 atoms): 215 to 492 s each on 16 vCPUs (AMD EPYC, AMD EPYC 9755, Intel Xeon 6975P-C).", "r²SCAN single point, with a search for lower electronic states, in the DFT code (160 atoms): 60 s on one H200.", "r²SCAN single point, with a search for lower electronic states, in the DFT code, 6 runs (160 atoms): 873 to 2,444 s each on 16 vCPUs (AMD EPYC, Intel Xeon).", "PBEsol single point, with a search for lower electronic states, in the DFT code (160 atoms): 29 s on one H100.", "PBEsol single point, with a search for lower electronic states, in the DFT code (160 atoms): 25 s on one H200.", "RPBE single point, with a search for lower electronic states, in the DFT code, 2 runs (160 atoms): 30 to 32 s each on one H100."]}